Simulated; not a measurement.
{"fragment": "F", "formula": "F", "covered_by": "F*, about 13.8 a nm²", "face": "RhAl(110)", "about": "Part of a network of reactions for the thermal atomic layer deposition of RhAl on itself. The slab was cut from the crystal at rev-vdW-DF2's lattice (a = 2.990 Å), and is 6.4 Å thick, with its lowest 50% of atoms held and Al and Rh outermost. In rev-vdW-DF2 it had the lowest surface energy of 8 endings of 5 low-index faces that aren't polar, each in its smallest cell, at chemical potentials midway between those of the film's equilibria with its two neighbouring solids. In rev-vdW-DF2's tests of this slab with Cl, CO and an adatom, a finer k-mesh than the energies' moved an energy of adsorption by up to 0.04 eV (2.3%), a wider cell (where the site was the same) by 0.009 eV (0.5%), and more held layers by 0.06 eV (3.7%), where the percentages are of those energies' mean size.", "method": "Plane-wave PAW DFT. rev-vdW-DF2 made the structures and vibrations, from starts that learned potentials proposed, and r²SCAN+rVV10, optB88-vdW and RPBE are single points on those structures. optB88-vdW is close kin to rev-vdW-DF2, so their agreement shows little. RPBE has no dispersion, so it binds large fragments too weakly, to the slab and to each other. A star marks what is adsorbed. Energies are electronic, with no zero-point energy unless they say so. PET-MAD ran with D3 dispersion.", "no_result": "In DFT no start left it on the surface with the layer and the slab whole, and with no bond to a spectator that would count here as another species. That doesn't show that it can't bind.", "run_times": ["a search for a fragment's layers with the learned potential PET-MAD (84 atoms): 1,673 s on 16 vCPUs (AMD EPYC).", "anneals by molecular dynamics, and relaxations with a learned potential, and not DFT (78 atoms): 96 s on one shared H100.", "relaxations with a learned potential, and not DFT, 2 runs (78 to 79 atoms): 2 s each on one shared H100.", "rev-vdW-DF2 relaxation of a slab, 7 runs (78 to 79 atoms): 48 to 171 s each on 16 vCPUs (AMD EPYC, Intel Xeon).", "rev-vdW-DF2 single point on a slab, with a search for lower electronic states, 2 runs (78 atoms): 14 to 250 s each on 16 vCPUs (AMD EPYC).", "a search for a fragment's poses with the learned potential PET-MAD (65 atoms): 43 s on 16 vCPUs (AMD EPYC).", "a search for a fragment's poses among spectators with the learned potential PET-MAD (79 atoms): 528 s on 16 vCPUs (AMD EPYC).", "r²SCAN+rVV10 single point on a slab, with a search for lower electronic states (78 atoms): 113 s on 16 vCPUs (AMD EPYC).", "optB88-vdW single point on a slab, with a search for lower electronic states (78 atoms): 41 s on 16 vCPUs (AMD EPYC).", "RPBE single point on a slab, with a search for lower electronic states (78 atoms): 48 s on 16 vCPUs (AMD EPYC)."]}